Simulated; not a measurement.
{"series": "The cleavage of wurtzite crystals on (1 1 -2 0)", "what_changes": "the crystal", "about": "These values are gathered from the members' own records, and the series may have further members that aren't given here. A pair of members is compared in the methods that have both. The methods disagree on it if two put it in opposite orders, each by more than any stated margin, and it's otherwise too close to tell if one is within that margin. Signs are counted likewise. A percentage is null where the mean size is within the margin. Agreement between methods doesn't show that they're right.", "quantities": [{"quantity": "the lowest relaxed work of separation, in J/m²", "methods_and_checks": ["The work of separation is the energy to part the crystal at a cut, per unit area, and so is the sum of the two new faces' energies. The rigid one moves the two sides apart with no atom relaxed, and the traction is its slope with the opening. r²SCAN relaxed a member in VASP 6.6.1 (a patched build), and any other functional is a single point on its structures, strained to its own lattice but for HSE06 and r²SCAN+rVV10. On the cases calculated so far, the main method missed its check against published measurements, most of them taken from abstracts or at second hand: Griffith's toughness was off by 31% (0.18 MPa√m) at the median of 37 measured planes of brittle crystals, and too low in 25, and the order was right in 92% of the pairs whose measurements differ by over 30%. The plane of lowest toughness was one that is seen to cleave most readily in 36 of 47 crystals."], "members": [{"member": "AlN", "r2SCAN": 5.07, "PBEsol": 4.84, "r2SCAN+rVV10": 5.47, "HSE06": 4.88}, {"member": "GaN", "r2SCAN": 3.89, "PBEsol": 3.73, "r2SCAN+rVV10": 4.33, "HSE06": 3.73}], "agreement": {"margin": 0.03, "all methods": {"on_each_member's_sign": {"agree": 2, "disagree": 0}, "on_each_pair's_order": {"agree": 1, "disagree": 0}}, "PBEsol against r2SCAN": {"on_each_member's_sign": {"agree": 2, "disagree": 0}, "on_each_pair's_order": {"agree": 1, "disagree": 0}, "mean_difference": -0.195, "mean_absolute_difference_as_percent_of_the_mean_size": 4.4, "mean_absolute_difference_in_changes_between_members_as_percent_of_their_mean_size": 5.9}, "r2SCAN+rVV10 against r2SCAN": {"on_each_member's_sign": {"agree": 2, "disagree": 0}, "on_each_pair's_order": {"agree": 1, "disagree": 0}, "mean_difference": 0.42, "mean_absolute_difference_as_percent_of_the_mean_size": 9.4, "mean_absolute_difference_in_changes_between_members_as_percent_of_their_mean_size": 3.4}, "HSE06 against r2SCAN": {"on_each_member's_sign": {"agree": 2, "disagree": 0}, "on_each_pair's_order": {"agree": 1, "disagree": 0}, "mean_difference": -0.175, "mean_absolute_difference_as_percent_of_the_mean_size": 3.9, "mean_absolute_difference_in_changes_between_members_as_percent_of_their_mean_size": 2.5}}}, {"quantity": "the rigid work of separation, in J/m²", "methods_and_checks": ["The work of separation is the energy to part the crystal at a cut, per unit area, and so is the sum of the two new faces' energies. The rigid one moves the two sides apart with no atom relaxed, and the traction is its slope with the opening. r²SCAN relaxed a member in VASP 6.6.1 (a patched build), and any other functional is a single point on its structures, strained to its own lattice but for HSE06 and r²SCAN+rVV10. On the cases calculated so far, the main method missed its check against published measurements, most of them taken from abstracts or at second hand: Griffith's toughness was off by 31% (0.18 MPa√m) at the median of 37 measured planes of brittle crystals, and too low in 25, and the order was right in 92% of the pairs whose measurements differ by over 30%. The plane of lowest toughness was one that is seen to cleave most readily in 36 of 47 crystals."], "members": [{"member": "AlN", "r2SCAN": 6.03, "PBEsol": 5.71, "r2SCAN+rVV10": 6.41}, {"member": "GaN", "r2SCAN": 4.81, "PBEsol": 4.62, "r2SCAN+rVV10": 5.24}], "agreement": {"margin": 0.03, "all methods": {"on_each_member's_sign": {"agree": 2, "disagree": 0}, "on_each_pair's_order": {"agree": 1, "disagree": 0}}, "PBEsol against r2SCAN": {"on_each_member's_sign": {"agree": 2, "disagree": 0}, "on_each_pair's_order": {"agree": 1, "disagree": 0}, "mean_difference": -0.255, "mean_absolute_difference_as_percent_of_the_mean_size": 4.7, "mean_absolute_difference_in_changes_between_members_as_percent_of_their_mean_size": 10.7}, "r2SCAN+rVV10 against r2SCAN": {"on_each_member's_sign": {"agree": 2, "disagree": 0}, "on_each_pair's_order": {"agree": 1, "disagree": 0}, "mean_difference": 0.405, "mean_absolute_difference_as_percent_of_the_mean_size": 7.5, "mean_absolute_difference_in_changes_between_members_as_percent_of_their_mean_size": 4.1}}}, {"quantity": "the peak of the rigid traction, in GPa", "methods_and_checks": ["The work of separation is the energy to part the crystal at a cut, per unit area, and so is the sum of the two new faces' energies. The rigid one moves the two sides apart with no atom relaxed, and the traction is its slope with the opening. r²SCAN relaxed a member in VASP 6.6.1 (a patched build), and any other functional is a single point on its structures, strained to its own lattice but for HSE06 and r²SCAN+rVV10. On the cases calculated so far, the main method missed its check against published measurements, most of them taken from abstracts or at second hand: Griffith's toughness was off by 31% (0.18 MPa√m) at the median of 37 measured planes of brittle crystals, and too low in 25, and the order was right in 92% of the pairs whose measurements differ by over 30%. The plane of lowest toughness was one that is seen to cleave most readily in 36 of 47 crystals."], "members": [{"member": "AlN", "r2SCAN": 45.9, "PBEsol": 43.3, "r2SCAN+rVV10": 46.7}, {"member": "GaN", "r2SCAN": 38.5, "PBEsol": 37.0, "r2SCAN+rVV10": 39.7}], "agreement": {"margin": 0.3, "all methods": {"on_each_member's_sign": {"agree": 2, "disagree": 0}, "on_each_pair's_order": {"agree": 1, "disagree": 0}}, "PBEsol against r2SCAN": {"on_each_member's_sign": {"agree": 2, "disagree": 0}, "on_each_pair's_order": {"agree": 1, "disagree": 0}, "mean_difference": -2.05, "mean_absolute_difference_as_percent_of_the_mean_size": 4.9, "mean_absolute_difference_in_changes_between_members_as_percent_of_their_mean_size": 14.9}, "r2SCAN+rVV10 against r2SCAN": {"on_each_member's_sign": {"agree": 2, "disagree": 0}, "on_each_pair's_order": {"agree": 1, "disagree": 0}, "mean_difference": 1.0, "mean_absolute_difference_as_percent_of_the_mean_size": 2.4, "mean_absolute_difference_in_changes_between_members_as_percent_of_their_mean_size": 5.4}}}, {"quantity": "Griffith's toughness at its least, in MPa√m", "methods_and_checks": ["The work of separation is the energy to part the crystal at a cut, per unit area, and so is the sum of the two new faces' energies. The rigid one moves the two sides apart with no atom relaxed, and the traction is its slope with the opening. r²SCAN relaxed a member in VASP 6.6.1 (a patched build), and any other functional is a single point on its structures, strained to its own lattice but for HSE06 and r²SCAN+rVV10. On the cases calculated so far, the main method missed its check against published measurements, most of them taken from abstracts or at second hand: Griffith's toughness was off by 31% (0.18 MPa√m) at the median of 37 measured planes of brittle crystals, and too low in 25, and the order was right in 92% of the pairs whose measurements differ by over 30%. The plane of lowest toughness was one that is seen to cleave most readily in 36 of 47 crystals."], "members": [{"member": "AlN", "r2SCAN": 1.34}, {"member": "GaN", "r2SCAN": 1.08}]}]}